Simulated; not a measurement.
{"series": "Local modes of C_Al(+1) across hosts", "what_changes": "the host", "about": "These values are gathered from the members' own records, and the series may have further members that aren't given here. A pair of members is compared in the methods that have both. The methods disagree on it if two put it in opposite orders, each by more than any stated margin, and it's otherwise too close to tell if one is within that margin. Signs are counted likewise. A percentage is null where the mean size is within the margin. Agreement between methods doesn't show that they're right.", "quantities": [{"quantity": "the harmonic wavenumber of the highest local vibrational mode of the defect's light atoms and their neighbours, in cm⁻¹", "methods_and_checks": ["Plane-wave PAW DFT in VASP, by finite displacements, in cells of 64 to 224 sites. Each method relaxes the defect itself, on one fixed lattice. A mode counts as local only outside the host's phonon bands, so a defect with none may still vibrate faster than one whose mode lies in a gap between them. Another method's value is for the mode that is highest in r²SCAN, though it may not be that method's own highest. It's r²SCAN's value times their ratio, which may be from a smaller cell or fewer k-points. A small v is a vacancy. For modes of heavier atoms, r²SCAN passed a check against 45 measured lines in semiconductors, with none in an oxide. It found no mode for one. Its harmonic values of the rest were 2.0% off on average and 9% at worst, and its changes between defects in one host were 8% off, with the right sign in 269 of the 270 that were over 3%. HSE06 was about 2% off, and PBEsol and RPBE 3 to 4% too low."], "members": [{"member": "wurtzite AlN", "note": "In r²SCAN it lies in the gap between the host's phonon bands, from 577 to 623 cm⁻¹. It's mostly a motion of the atoms about the light ones.", "r²SCAN": 601.0, "RPBE": 610.0}, {"member": "α-Al₂O₃", "note": "In r²SCAN it lies 59% above the host's phonon bands. The light atom with the largest share is C (75%), which is nearest to O at 1.30 Å and O at 1.30 Å.", "r²SCAN": 1398.0, "HSE06": 1440.0, "PBEsol": 1389.0, "RPBE": 1373.0}], "agreement": {"margin": 10.0, "all methods": {"on_each_member's_sign": {"agree": 2, "disagree": 0}, "on_each_pair's_order": {"agree": 1, "disagree": 0}}, "RPBE against r²SCAN": {"on_each_member's_sign": {"agree": 2, "disagree": 0}, "on_each_pair's_order": {"agree": 1, "disagree": 0}, "mean_difference": -8.0, "mean_absolute_difference_as_percent_of_the_mean_size": 1.7, "mean_absolute_difference_in_changes_between_members_as_percent_of_their_mean_size": 4.3}}}]}